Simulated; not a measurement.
{"material": "F-43m AlAs(110) on I-42d CdGeAs₂(100)", "family": "junctions of semiconductors and insulators", "design": {"substrate": "CdGeAs2", "film": "AlAs", "fit": 1}, "method": "One abrupt interface between two stoichiometric slabs in vacuum, at 0 K, with the film strained to the substrate. Indices are on the axes of each space group's standard setting. Each crystal was relaxed beforehand in r²SCAN+rVV10 in VASP. The learned potential PET-MAD ranked its faces and endings, and with D3 chose the arrangement, and but for magnetic metals and some other magnets set the film's thinning and inner displacements and each slab's far face, which DFT holds as they are. r²SCAN+rVV10 in our DFT code (PAW, 480 eV, dipole correction) relaxed up to 6 Å on each side of the interface, and the same atoms of each slab alone, for up to three pairs of endings. The values are those of the pair with the highest work of separation less the cost of its two cuts, which is the potential's less what the bare slabs gain in DFT. Band edges are those of the unstrained bulk crystals in HSE06, plus any spin–orbit shift from r²SCAN in VASP, lined up by the atoms' potentials in each slab's middle, and followed to the interface along any field there.", "check_against_measurements": {"summary": "The valence offsets were compared with published measurements on 103 pairs, whatever face was measured, and the conduction offsets on 40, many of them derived from measured gaps. They were 0.91 and 0.93 eV off (root mean square). Half of the valence offsets were within 0.38 eV, but 19 missed by over 1 eV, and the worst by 3.9 eV. Sorted afterwards, those with a face that is said to be made neutral by a partly filled plane, or with a warning of a field, did no better than predicting no change, and those with a gap of over 6 eV were about 1.2 eV off. The work and the dipole are unchecked. About a fifth of the library was added after this comparison: most of its magnets, ordered alloys and semimetals, every crystal of over 24 atoms, and those with Pr, Nd or a noble gas.", "properties": {"valence offset": {"bar": "missed, with a mean error in a change of 0.92 eV, against a bar of 0.35 and 1.76 for predicting no change", "least_change_taken_as_resolved": "0.95 eV"}, "conduction offset": {"bar": "missed, with a mean error in a change of 0.70 eV, against a bar of 0.35 and 1.42 for predicting no change", "least_change_taken_as_resolved": "0.95 eV"}}}, "warnings": ["Nothing tests how far the two crystals would react in time, or whether this interface could be grown. Other faces, endings or oxygen contents can give very different values."], "caution": "Some of these results are doubtful; see the notes after them.", "substrate": {"formula": "CdGeAs2", "space_group": "I-42d", "lattice_lengths_A": [5.96, 5.96, 11.266], "face": "(100)", "cells_in_the_ending": 1, "outer_planes_before_relaxing": "CdGe, As₃ at 1.4 Å, As at 1.7 Å, Cd₂Ge₂ at 3.0 Å (the cut goes through a plane of Cd₂Ge₂, and leaves it partly filled, with CdGe)", "on_the_relaxed_bare_face": "each element's outermost atom lies at a depth of 0.0 Å for Ge, 1.3 Å for Cd and 1.5 Å for As", "hse06_gap_eV": 0.45, "r2scan_rvv10_gap_without_spin_orbit_coupling_eV": 0.15, "spin_orbit_coupling_included": true, "bare_ionisation_energy_eV": 4.58, "bare_electron_affinity_eV": 4.12}, "film": {"formula": "AlAs", "space_group": "F-43m", "lattice_lengths_A": [5.667, 5.667, 5.667], "face": "(110)", "cells_in_the_ending": 1, "outer_planes_before_relaxing": "AlAs, AlAs at 2.0 Å", "on_the_relaxed_bare_face": "each element's outermost atom lies at a depth of 0.0 Å for As and 0.7 Å for Al", "note": "The lattice lengths are the unstrained crystal's, and the bare levels the strained film's.", "hse06_gap_eV": 1.98, "r2scan_rvv10_gap_without_spin_orbit_coupling_eV": 1.76, "spin_orbit_coupling_included": true, "bare_ionisation_energy_eV": 5.72, "bare_electron_affinity_eV": 3.74}, "fit": "6 cells of AlAs(110) on 2 of CdGeAs₂(100), with [001] along [001], in 134.3 Å² and 236 atoms; the film is strained by −0.6% and −0.9% in the plane and +0.5% along its normal", "values": {"valence_offset_eV": -0.45, "conduction_offset_eV": 1.07, "work_of_separation_J_per_m2": 0.84, "shortest_distance_across_A": 2.38, "interface_dipole_eV": 0.7, "alignment": "straddling (type I), with the lower conduction edge in CdGeAs₂ and the higher valence edge in CdGeAs₂"}, "standard_errors": {"work_of_separation_J_per_m2": 0.02, "valence_offset_eV": 0.07, "conduction_offset_eV": 0.07, "interface_dipole_eV": 0.27, "shortest_distance_across_A": 0.02}, "definitions": {"valence_offset_eV": "The film's valence edge less the substrate's.", "conduction_offset_eV": "The film's conduction edge less the substrate's.", "work_of_separation_J_per_m2": "The energy to part the interface into two relaxed slabs, with the film still strained.", "shortest_distance_across_A": "The shortest distance between an atom of the substrate and one of the film.", "interface_dipole_eV": "How far joining raises the film's levels against the substrate's, from where a common vacuum level puts them.", "standard_errors": "Rough allowances for tied endings, a field in a slab, charge in r²SCAN's bands or a semimetal's gap on the k-mesh. They aren't statistical, and leave out the method's own error."}, "search": ["the learned potential PET-MAD, with D3's dispersion, relaxed 32 placings of 2 pairs of endings, and has a work of separation of 0.89 J/m² for this one", "CdGeAs₂ ends, before relaxing and in one cell of its face, in CdGe, As₃ at 1.4 Å, As at 1.7 Å, Cd₂Ge₂ at 3.0 Å (the cut goes through a plane of Cd₂Ge₂, and leaves it partly filled, with CdGe)", "AlAs ends, before relaxing and in one cell of its face, in AlAs, AlAs at 2.0 Å"], "other_endings": ["in the same DFT with CdGeAs₂ ending in As₂, Cd₂Ge₂ at 1.5 Å, As₃ at 2.9 Å (the cut goes through a plane of As₄, and leaves it partly filled, with As₂), which ranks 0.01 J/m² behind: valence offset −0.60 eV, conduction offset +0.93 eV, dipole +0.15 eV and work of separation 0.79 J/m², with a bare ionisation energy of 4.97 eV for CdGeAs₂ and Al–As nearest across (its joined cell's furthest atom, of Cd, moved 1.83 Å; less sure, for a rearranged joined cell and the start of a reaction or of mixing)", "another pair of endings ties with the first, in this ranking or in the potential's alone, so its values could have come first"], "bonding": "shortest distance across 2.38 Å (Al–As, the film's atom first); contacts within 1.17 times their covalent radii and 0.7 Å of both atoms' shortest: Al–As 3.0 per nm² at 2.38–2.57 Å, As–As 1.5 per nm² at 2.45–2.54 Å, Al–Ge 1.5 per nm² at 2.46–2.61 Å, As–Cd 1.5 per nm² at 2.52–2.58 Å, As–Ge 1.5 per nm² at 2.53–2.54 Å", "structure": {"cell_A": [[0.0, 11.266, 0.0], [-11.92, 0.0, 0.0], [0.0, 0.0, 56.0]], "symbols": "Cd Ge As As As As Cd Cd Ge Ge As As As As Cd Cd Ge Ge As As As As Cd Cd Ge Ge As As As As Cd Cd Ge Ge As As As As Cd Cd Ge Ge As As As As Cd Cd Ge Ge As As As As Cd Cd Ge Ge As As As As Cd Ge Cd Ge As As As As Cd Cd Ge Ge As As As As Cd Cd Ge Ge As As As As Cd Cd Ge Ge As As As As Cd Cd Ge Ge As As As As Cd Cd Ge Ge As As As As Cd Cd Ge Ge As As As As Cd Cd Ge Ge As As As As Cd Ge Al As Al As Al As Al As Al As Al As Al As Al As Al As Al As Al As Al As Al As Al As Al As Al As Al As Al As Al As Al As Al As Al As Al As Al As Al As Al As Al As Al As Al As Al As Al As Al As Al As Al As Al As Al As Al As Al As Al As Al As Al As Al As Al As Al As Al As Al As Al As Al As Al As Al As Al As Al As Al As Al As", "substrate_atoms": 128, "positions_from_the_learned_potential_A": [[-2.93, 8.52, 8.61], [-3.58, 1.93, 7.27], [-3.74, 3.55, 8.99], [-2.01, 1.73, 9.15], [-1.0, 6.93, 8.84], [-4.76, 10.2, 9.16], [-11.82, 2.87, 10.5], [-2.79, 5.8, 10.45], [-0.07, 8.48, 10.47], [-3.06, 0.02, 10.6], [-1.52, 9.88, 11.87], [-4.64, 7.05, 11.96], [-4.35, 1.42, 12.09], [-1.48, 4.24, 12.15], [-2.98, 8.45, 13.5], [-0.0, 11.27, 13.5], [-2.98, 2.82, 13.5], [-0.0, 5.63, 13.5], [-4.47, 4.22, 14.82], [-1.66, 1.41, 14.99], [-1.32, 7.04, 14.99], [-4.47, 9.86, 15.16], [-0.0, 2.82, 16.48], [-2.98, 5.63, 16.48], [-0.0, 8.45, 16.48], [-2.98, 11.27, 16.48], [-1.49, 9.86, 17.8], [-4.64, 7.04, 17.97], [-4.3, 1.41, 17.97], [-1.49, 4.22, 18.14], [-2.98, 8.45, 19.46], [-0.0, 11.27, 19.46], [-2.98, 2.82, 19.46], [-0.0, 5.63, 19.46], [-4.47, 4.22, 20.78], [-1.66, 1.41, 20.95], [-1.32, 7.04, 20.95], [-4.47, 9.86, 21.12], [-0.0, 2.82, 22.44], [-2.98, 5.63, 22.44], [-0.0, 8.45, 22.44], [-2.98, 11.27, 22.44], [-1.49, 9.86, 23.76], [-4.64, 7.04, 23.93], [-4.3, 1.41, 23.93], [-1.49, 4.22, 24.1], [-2.98, 8.45, 25.42], [-0.0, 11.27, 25.42], [-2.98, 2.82, 25.42], [-0.0, 5.63, 25.42], [-4.44, 4.22, 26.75], [-1.62, 1.42, 27.02], [-1.37, 6.99, 26.94], [-4.38, 9.91, 27.14], [-11.9, 2.78, 28.63], [-3.02, 5.62, 28.5], [-11.88, 8.31, 28.42], [-2.94, 0.02, 28.56], [-1.2, 9.96, 29.94], [-4.66, 7.0, 30.02], [-4.29, 1.45, 29.99], [-1.33, 4.46, 30.18], [-5.94, 10.96, 30.82], [-6.59, 5.84, 31.01], [-8.89, 8.52, 8.61], [-9.54, 1.93, 7.27], [-9.7, 3.55, 8.99], [-7.97, 1.73, 9.15], [-6.96, 6.93, 8.84], [-10.72, 10.2, 9.16], [-5.86, 2.87, 10.5], [-8.75, 5.8, 10.45], [-6.03, 8.48, 10.47], [-9.02, 0.02, 10.6], [-7.48, 9.88, 11.87], [-10.6, 7.05, 11.96], [-10.31, 1.42, 12.09], [-7.44, 4.24, 12.15], [-8.94, 8.45, 13.5], [-5.96, 11.27, 13.5], [-8.94, 2.82, 13.5], [-5.96, 5.63, 13.5], [-10.43, 4.22, 14.82], [-7.62, 1.41, 14.99], [-7.28, 7.04, 14.99], [-10.43, 9.86, 15.16], [-5.96, 2.82, 16.48], [-8.94, 5.63, 16.48], [-5.96, 8.45, 16.48], [-8.94, 11.27, 16.48], [-7.45, 9.86, 17.8], [-10.6, 7.04, 17.97], [-10.26, 1.41, 17.97], [-7.45, 4.22, 18.14], [-8.94, 8.45, 19.46], [-5.96, 11.27, 19.46], [-8.94, 2.82, 19.46], [-5.96, 5.63, 19.46], [-10.43, 4.22, 20.78], [-7.62, 1.41, 20.95], [-7.28, 7.04, 20.95], [-10.43, 9.86, 21.12], [-5.96, 2.82, 22.44], [-8.94, 5.63, 22.44], [-5.96, 8.45, 22.44], [-8.94, 11.27, 22.44], [-7.45, 9.86, 23.76], [-10.6, 7.04, 23.93], [-10.26, 1.41, 23.93], [-7.45, 4.22, 24.1], [-8.94, 8.45, 25.42], [-5.96, 11.27, 25.42], [-8.94, 2.82, 25.42], [-5.96, 5.63, 25.42], [-10.54, 4.12, 26.71], [-7.64, 1.38, 26.91], [-7.11, 7.2, 26.81], [-10.55, 9.84, 27.04], [-5.88, 2.74, 28.34], [-9.03, 5.81, 27.86], [-5.89, 8.53, 28.46], [-9.0, 11.21, 28.32], [-7.76, 9.59, 29.63], [-10.17, 7.22, 29.67], [-9.95, 1.59, 30.1], [-7.55, 4.38, 29.4], [-10.73, 10.61, 31.04], [-11.52, 5.86, 31.1], [-3.94, 8.26, 48.04], [-5.93, 3.79, 48.73], [-5.93, 5.0, 46.6], [-3.94, 6.42, 46.48], [-3.94, 7.84, 44.47], [-5.93, 3.64, 44.51], [-5.93, 5.01, 42.48], [-3.94, 6.43, 42.48], [-3.94, 7.83, 40.46], [-5.93, 3.61, 40.46], [-5.93, 5.01, 38.45], [-3.94, 6.43, 38.45], [-3.93, 7.81, 36.37], [-5.92, 3.55, 36.49], [-5.95, 4.98, 34.53], [-3.93, 6.38, 34.3], [-4.03, 7.88, 32.29], [-6.04, 3.78, 32.4], [-3.94, 2.63, 48.04], [-5.93, 9.43, 48.73], [-5.93, 10.63, 46.6], [-3.94, 0.79, 46.48], [-3.94, 2.21, 44.47], [-5.93, 9.28, 44.51], [-5.93, 10.64, 42.48], [-3.94, 0.8, 42.48], [-3.94, 2.2, 40.46], [-5.93, 9.25, 40.46], [-5.93, 10.64, 38.45], [-3.94, 0.8, 38.45], [-3.93, 2.16, 36.41], [-5.89, 9.27, 36.47], [-6.03, 10.78, 34.54], [-3.95, 0.86, 34.28], [-4.01, 2.33, 32.26], [-5.91, 9.24, 32.72], [-7.92, 8.26, 48.04], [-9.9, 3.79, 48.73], [-9.9, 5.0, 46.6], [-7.91, 6.42, 46.48], [-7.91, 7.84, 44.47], [-9.9, 3.64, 44.51], [-9.9, 5.01, 42.48], [-7.91, 6.43, 42.48], [-7.91, 7.83, 40.46], [-9.9, 3.61, 40.46], [-9.9, 5.01, 38.45], [-7.91, 6.43, 38.45], [-7.89, 7.88, 36.51], [-9.88, 3.55, 36.48], [-9.9, 5.09, 34.62], [-7.89, 6.43, 34.57], [-7.75, 7.67, 32.47], [-10.12, 4.17, 32.37], [-7.92, 2.63, 48.04], [-9.9, 9.43, 48.73], [-9.9, 10.63, 46.6], [-7.91, 0.79, 46.48], [-7.91, 2.21, 44.47], [-9.9, 9.28, 44.51], [-9.9, 10.64, 42.48], [-7.91, 0.8, 42.48], [-7.91, 2.2, 40.46], [-9.9, 9.25, 40.46], [-9.9, 10.64, 38.45], [-7.91, 0.8, 38.45], [-7.91, 2.1, 36.35], [-9.9, 9.24, 36.51], [-9.72, 10.62, 34.52], [-7.94, 0.97, 34.19], [-8.22, 3.09, 31.29], [-9.84, 8.98, 32.72], [-11.89, 8.26, 48.04], [-1.96, 3.79, 48.73], [-1.95, 5.0, 46.6], [-11.89, 6.42, 46.48], [-11.88, 7.84, 44.47], [-1.95, 3.64, 44.51], [-1.95, 5.01, 42.48], [-11.89, 6.43, 42.48], [-11.89, 7.83, 40.46], [-1.95, 3.61, 40.46], [-1.95, 5.01, 38.45], [-11.89, 6.43, 38.45], [-0.02, 7.92, 36.55], [-1.96, 3.57, 36.42], [-1.96, 4.95, 34.4], [-0.04, 6.37, 34.73], [-11.86, 7.66, 32.74], [-1.83, 3.44, 32.35], [-11.89, 2.63, 48.04], [-1.96, 9.43, 48.73], [-1.95, 10.63, 46.6], [-11.89, 0.79, 46.48], [-11.88, 2.21, 44.47], [-1.95, 9.28, 44.51], [-1.95, 10.64, 42.48], [-11.89, 0.8, 42.48], [-11.89, 2.2, 40.46], [-1.95, 9.25, 40.46], [-1.95, 10.64, 38.45], [-11.89, 0.8, 38.45], [-11.88, 2.16, 36.41], [-1.99, 9.33, 36.34], [-1.95, 10.69, 34.24], [-11.79, 0.72, 34.35], [-11.58, 2.23, 32.43], [-1.9, 9.09, 32.23]], "relaxed_positions_A": [[-2.93, 8.52, 8.61], [-3.58, 1.93, 7.27], [-3.74, 3.55, 8.99], [-2.01, 1.73, 9.15], [-1.0, 6.93, 8.84], [-4.76, 10.2, 9.16], [-11.82, 2.87, 10.5], [-2.79, 5.8, 10.45], [-0.07, 8.48, 10.47], [-3.06, 0.02, 10.6], [-1.52, 9.88, 11.87], [-4.64, 7.05, 11.96], [-4.35, 1.42, 12.09], [-1.48, 4.24, 12.15], [-2.98, 8.45, 13.5], [0.0, 11.27, 13.5], [-2.98, 2.82, 13.5], [0.0, 5.63, 13.5], [-4.47, 4.22, 14.82], [-1.66, 1.41, 14.99], [-1.32, 7.04, 14.99], [-4.47, 9.86, 15.16], [0.0, 2.82, 16.48], [-2.98, 5.63, 16.48], [0.0, 8.45, 16.48], [-2.98, 11.27, 16.48], [-1.49, 9.86, 17.8], [-4.64, 7.04, 17.97], [-4.3, 1.41, 17.97], [-1.49, 4.22, 18.14], [-2.98, 8.45, 19.46], [0.0, 11.27, 19.46], [-2.98, 2.82, 19.46], [0.0, 5.63, 19.46], [-4.47, 4.22, 20.78], [-1.66, 1.41, 20.95], [-1.32, 7.04, 20.95], [-4.47, 9.86, 21.12], [0.0, 2.82, 22.44], [-2.98, 5.63, 22.44], [0.0, 8.45, 22.44], [-2.98, 11.27, 22.44], [-1.49, 9.86, 23.76], [-4.64, 7.04, 23.93], [-4.3, 1.41, 23.93], [-1.49, 4.22, 24.1], [-2.98, 8.45, 25.42], [0.0, 11.27, 25.42], [-2.98, 2.82, 25.42], [0.0, 5.63, 25.42], [-4.45, 4.22, 26.73], [-1.62, 1.42, 27.01], [-1.37, 6.98, 26.94], [-4.38, 9.9, 27.15], [-11.92, 2.8, 28.63], [-3.04, 5.61, 28.48], [-11.87, 8.3, 28.42], [-2.95, 0.02, 28.56], [-1.19, 9.98, 29.92], [-4.65, 7.0, 30.02], [-4.26, 1.5, 29.98], [-1.36, 4.46, 30.2], [-5.93, 11.01, 30.81], [-6.58, 5.83, 31.0], [-8.89, 8.52, 8.61], [-9.54, 1.93, 7.27], [-9.7, 3.55, 8.99], [-7.97, 1.73, 9.15], [-6.96, 6.93, 8.84], [-10.72, 10.2, 9.16], [-5.86, 2.87, 10.5], [-8.75, 5.8, 10.45], [-6.03, 8.48, 10.47], [-9.02, 0.02, 10.6], [-7.48, 9.88, 11.87], [-10.6, 7.05, 11.96], [-10.31, 1.42, 12.09], [-7.44, 4.24, 12.15], [-8.94, 8.45, 13.5], [-5.96, 11.27, 13.5], [-8.94, 2.82, 13.5], [-5.96, 5.63, 13.5], [-10.43, 4.22, 14.82], [-7.62, 1.41, 14.99], [-7.28, 7.04, 14.99], [-10.43, 9.86, 15.16], [-5.96, 2.82, 16.48], [-8.94, 5.63, 16.48], [-5.96, 8.45, 16.48], [-8.94, 11.27, 16.48], [-7.45, 9.86, 17.8], [-10.6, 7.04, 17.97], [-10.26, 1.41, 17.97], [-7.45, 4.22, 18.14], [-8.94, 8.45, 19.46], [-5.96, 11.27, 19.46], [-8.94, 2.82, 19.46], [-5.96, 5.63, 19.46], [-10.43, 4.22, 20.78], [-7.62, 1.41, 20.95], [-7.28, 7.04, 20.95], [-10.43, 9.86, 21.12], [-5.96, 2.82, 22.44], [-8.94, 5.63, 22.44], [-5.96, 8.45, 22.44], [-8.94, 11.27, 22.44], [-7.45, 9.86, 23.76], [-10.6, 7.04, 23.93], [-10.26, 1.41, 23.93], [-7.45, 4.22, 24.1], [-8.94, 8.45, 25.42], [-5.96, 11.27, 25.42], [-8.94, 2.82, 25.42], [-5.96, 5.63, 25.42], [-10.55, 4.11, 26.7], [-7.65, 1.37, 26.9], [-7.11, 7.19, 26.82], [-10.56, 9.84, 27.04], [-5.9, 2.74, 28.34], [-9.04, 5.81, 27.87], [-5.91, 8.54, 28.46], [-9.02, 11.21, 28.32], [-7.75, 9.63, 29.64], [-10.17, 7.23, 29.68], [-9.96, 1.61, 30.11], [-7.58, 4.36, 29.4], [-10.69, 10.58, 31.01], [-11.53, 5.85, 31.09], [-3.93, 8.26, 48.07], [-5.92, 3.8, 48.76], [-5.91, 5.0, 46.62], [-3.93, 6.43, 46.5], [-3.93, 7.85, 44.49], [-5.91, 3.65, 44.53], [-5.91, 5.01, 42.5], [-3.93, 6.43, 42.5], [-3.93, 7.83, 40.49], [-5.91, 3.62, 40.49], [-5.91, 5.01, 38.47], [-3.93, 6.43, 38.47], [-3.92, 7.81, 36.39], [-5.91, 3.56, 36.51], [-5.95, 4.97, 34.55], [-3.92, 6.39, 34.3], [-4.01, 7.88, 32.28], [-6.05, 3.79, 32.41], [-3.93, 2.63, 48.07], [-5.92, 9.43, 48.76], [-5.91, 10.63, 46.62], [-3.93, 0.79, 46.5], [-3.93, 2.21, 44.49], [-5.91, 9.28, 44.53], [-5.91, 10.65, 42.5], [-3.93, 0.8, 42.5], [-3.93, 2.2, 40.49], [-5.91, 9.25, 40.49], [-5.91, 10.65, 38.47], [-3.93, 0.8, 38.47], [-3.92, 2.16, 36.42], [-5.89, 9.27, 36.49], [-6.01, 10.78, 34.55], [-3.95, 0.87, 34.29], [-4.02, 2.33, 32.27], [-5.89, 9.26, 32.71], [-7.9, 8.26, 48.07], [-9.89, 3.8, 48.76], [-9.89, 5.0, 46.62], [-7.9, 6.43, 46.5], [-7.9, 7.85, 44.49], [-9.89, 3.65, 44.53], [-9.89, 5.01, 42.5], [-7.9, 6.43, 42.5], [-7.9, 7.83, 40.49], [-9.89, 3.62, 40.49], [-9.89, 5.01, 38.47], [-7.9, 6.43, 38.47], [-7.88, 7.88, 36.52], [-9.87, 3.56, 36.5], [-9.91, 5.11, 34.64], [-7.88, 6.44, 34.58], [-7.72, 7.68, 32.47], [-10.12, 4.18, 32.38], [-7.9, 2.63, 48.07], [-9.89, 9.43, 48.76], [-9.89, 10.63, 46.62], [-7.9, 0.79, 46.5], [-7.9, 2.21, 44.49], [-9.89, 9.28, 44.53], [-9.89, 10.65, 42.5], [-7.9, 0.8, 42.5], [-7.9, 2.2, 40.49], [-9.89, 9.25, 40.49], [-9.89, 10.65, 38.47], [-7.9, 0.8, 38.47], [-7.9, 2.11, 36.37], [-9.89, 9.25, 36.53], [-9.69, 10.62, 34.53], [-7.92, 0.98, 34.21], [-8.24, 3.08, 31.3], [-9.81, 8.96, 32.74], [-11.88, 8.26, 48.07], [-1.94, 3.8, 48.76], [-1.94, 5.0, 46.62], [-11.87, 6.43, 46.5], [-11.87, 7.85, 44.49], [-1.94, 3.65, 44.53], [-1.94, 5.01, 42.5], [-11.87, 6.43, 42.5], [-11.87, 7.83, 40.49], [-1.94, 3.62, 40.49], [-1.94, 5.01, 38.47], [-11.87, 6.43, 38.47], [-0.01, 7.93, 36.57], [-1.95, 3.57, 36.45], [-1.96, 4.95, 34.42], [-0.05, 6.39, 34.74], [-11.86, 7.65, 32.73], [-1.84, 3.43, 32.37], [-11.88, 2.63, 48.07], [-1.94, 9.43, 48.76], [-1.94, 10.63, 46.62], [-11.87, 0.79, 46.5], [-11.87, 2.21, 44.49], [-1.94, 9.28, 44.53], [-1.94, 10.65, 42.5], [-11.87, 0.8, 42.5], [-11.87, 2.2, 40.49], [-1.94, 9.25, 40.49], [-1.94, 10.65, 38.47], [-11.87, 0.8, 38.47], [-11.87, 2.16, 36.42], [-1.98, 9.34, 36.35], [-1.94, 10.7, 34.24], [-11.77, 0.72, 34.36], [-11.59, 2.26, 32.47], [-1.88, 9.11, 32.2]], "largest_force_eV_per_A": 0.03}, "notes_on_the_results": {"known_limit": "Our DFT code often warns that a k-mesh, which is shifted off Γ, lacks the crystal's symmetry. For 107 bulk crystals with that warning, the HSE06 gaps were within 0.1 eV of VASP's. Its effect on the slabs is untested. ", "warnings": ["CdGeAs₂'s bare levels, and so the dipole, are those of its partly filled plane, and may be far from a real surface's. So may the line-up, where the crystals hardly bond.", "The joined cell has rearranged, moving an atom of Cd in CdGeAs₂ by 1.5 Å and an atom of Al in AlAs by 1.5 Å, and another search could end elsewhere.", "Alone, the slab of CdGeAs₂ has rearranged, moving an atom of Ge by 1.3 Å. Its bare levels are that slab's, and the work is measured against it."]}, "run_times": ["structure search with the learned potential PET-MAD and D3 (236 atoms): 897 s on 16 vCPUs (AMD EPYC).", "r²SCAN+rVV10 potentials and edges of a bulk crystal in our DFT code, 2 runs (2 to 8 atoms): 4 to 8 s each on 16 vCPUs (AMD EPYC).", "HSE06 band edges of a bulk crystal in our DFT code, 2 runs (2 to 8 atoms): 6 to 21 s each on 16 vCPUs (AMD EPYC).", "r²SCAN+rVV10 relaxation of a slab in our DFT code, 5 runs (108 to 236 atoms): 150 to 3,122 s each on 16 vCPUs (Intel Xeon).", "r²SCAN+rVV10 single point of a slab in our DFT code, 5 runs (108 to 236 atoms): 64 to 465 s each on 16 vCPUs (Intel Xeon)."]}